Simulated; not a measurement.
{"material": "P6₃/mmc Co(10-11) on F-43m YNiSb(110)", "family": "metals on semiconductors and insulators", "design": {"substrate": "YNiSb", "film": "Co", "fit": 1}, "method": "One abrupt interface between two stoichiometric slabs in vacuum, at 0 K, with the film strained to the substrate. Indices are on the axes of each space group's standard setting. Each crystal was relaxed beforehand in r²SCAN+rVV10 in VASP. The learned potential PET-MAD ranked its faces and endings, and with D3 chose the arrangement, and but for magnetic metals and some other magnets set the film's thinning and inner displacements and each slab's far face, which DFT holds as they are. r²SCAN+rVV10 in our DFT code (PAW, 480 eV, dipole correction) relaxed up to 6 Å on each side of the interface, and the same atoms of each slab alone, for up to three pairs of endings. The values are those of the pair with the highest work of separation less the cost of its two cuts, which is the potential's less what the bare slabs gain in DFT. Band edges are those of the unstrained bulk crystals in HSE06, plus any spin–orbit shift from r²SCAN in VASP, lined up by the atoms' potentials in each slab's middle, and followed to the interface along any field there.", "check_against_measurements": {"summary": "The barriers were compared with published measurements on 249 pairs, whatever face was measured and with a pair's two barriers related by its measured gap, and were 0.45 eV off for electrons and 0.53 for holes (root mean square), with the largest misses on wide gaps. Their differences between two substrates under one metal beat predicting none, though for electrons only narrowly without the gaps of over 5 eV, but those between two metals on one substrate didn't: they were 0.44 eV off against 0.38, though 70% of those measured at 0.2 eV or more had the right sign. The works were compared with those of 62 pairs, mostly from liquid drops on ceramics or glass and then raised by 28% (the median by which the solid metals' calculated surface energies exceed their liquids' measured surface tensions), and were 0.76 J/m² too high on average, most of all on nitrides, SiC and diamond, and their differences were worse than predicting none (1.04 against 0.54 J/m²). The dipole is unchecked. Where two metals' barriers were calculated to differ by 0.65 eV or more, the measured difference was typically a third of that, so a ranking of metals is the calculation's, and may not hold in real contacts. The 25 electron barriers that were calculated at 0.6 eV or less, with 1.5 eV or more for holes, were 0.5 eV too low on average. About a fifth of the library was added after this comparison: most of its magnets, ordered alloys and semimetals, every crystal of over 24 atoms, and those with Pr, Nd or a noble gas. Eleven electron barriers with those metals, seven of them Cr's, were then 0.77 eV off, or 0.43 without Cr on BN, which was 2.2 eV too low. Three more were stopped unfinished.", "properties": {"electron barrier": {"bar": "missed, with an error in a change of substrate of 0.63 eV, against a bar of 0.40 and 1.31 for predicting no change", "least_change_taken_as_resolved": "0.65 eV"}, "hole barrier": {"bar": "missed, with an error in a change of substrate of 0.80 eV, against a bar of 0.40 and 1.71 for predicting no change", "least_change_taken_as_resolved": "0.8 eV"}}, "failed": {"a barrier's change between two metals on one substrate": "an error of 0.44 eV, against a bar of 0.40 and 0.38 for predicting no change", "work of separation": "an error in a change of 1.04 J/m², against a bar of 0.45 and 0.54 for predicting no change"}}, "known_limit": "Against measurements of liquid metals on crystals with a gap, this method's works of separation did worse than predicting no change. They are those of ideal, clean faces, and can be many times the measured ones, above all on diamond, SiC and nitrides. Our DFT code often warns that a k-mesh, which is shifted off Γ, lacks the crystal's symmetry. For 107 bulk crystals with that warning, the HSE06 gaps were within 0.1 eV of VASP's. Its effect on the slabs is untested.", "warnings": ["Nothing tests how far the two crystals would react in time, or whether this interface could be grown. Other faces, endings or oxygen contents can give very different values."], "substrate": {"formula": "YNiSb", "space_group": "F-43m", "lattice_lengths_A": [6.312, 6.312, 6.312], "face": "(110)", "cells_in_the_ending": 1, "outer_planes_before_relaxing": "YNiSb, YNiSb at 2.2 Å", "on_the_relaxed_bare_face": "each element's outermost atom lies at a depth of 0.0 Å for Sb, 0.1 Å for Y and 0.3 Å for Ni", "hse06_gap_eV": 0.4, "r2scan_rvv10_gap_without_spin_orbit_coupling_eV": 0.4, "spin_orbit_coupling_included": true, "bare_ionisation_energy_eV": 3.8, "bare_electron_affinity_eV": 3.4}, "film": {"formula": "Co", "space_group": "P6_3/mmc", "lattice_lengths_A": [2.466, 2.466, 4.003], "face": "(10-11)", "cells_in_the_ending": 1, "outer_planes_before_relaxing": "Co, Co at 0.3 Å, Co at 1.9 Å, Co at 2.2 Å", "note": "The lattice lengths are the unstrained crystal's, and the bare levels the strained film's.", "bare_work_function_eV": 4.79}, "fit": "5 cells of Co(10-11) on 2 of YNiSb(110), with [1-543] along [1-1-2], in 56.3 Å² and 130 atoms; the film is strained by +2.4% and −1.6% in the plane and −0.4% along its normal", "values": {"electron_barrier_eV": 0.13, "hole_barrier_eV": 0.27, "work_of_separation_J_per_m2": 2.84, "shortest_distance_across_A": 2.3, "interface_dipole_eV": 1.26}, "standard_errors": {}, "definitions": {"electron_barrier_eV": "The substrate's conduction edge less the Fermi level.", "hole_barrier_eV": "The Fermi level less the substrate's valence edge.", "work_of_separation_J_per_m2": "The energy to part the interface into two relaxed slabs, with the film still strained.", "shortest_distance_across_A": "The shortest distance between an atom of the substrate and one of the film.", "interface_dipole_eV": "How far joining raises the film's levels against the substrate's, from where a common vacuum level puts them."}, "search": ["the learned potential PET-MAD, with D3's dispersion, relaxed 32 placings, and has a work of separation of 3.32 J/m² for this one", "YNiSb ends, before relaxing and in one cell of its face, in YNiSb, YNiSb at 2.2 Å", "Co ends, before relaxing and in one cell of its face, in Co, Co at 0.3 Å, Co at 1.9 Å, Co at 2.2 Å", "the potential has no spin, and was given Ni in place of Co", "in the search, ferromagnetic Co kept its bulk's structure throughout"], "other_endings": [], "bonding": "shortest distance across 2.30 Å (Co–Ni, the film's atom first); contacts within 1.17 times their covalent radii and 0.7 Å of both atoms' shortest: Co–Ni 8.9 per nm² at 2.30–2.75 Å, Co–Sb 10.6 per nm² at 2.60–2.82 Å, Co–Y 12.4 per nm² at 2.75–3.11 Å", "structure": {"cell_A": [[4.463, 6.312, 0.0], [-4.463, 6.312, 0.0], [0.0, 0.0, 48.0]], "symbols": "Y Ni Sb Y Ni Sb Y Ni Sb Y Ni Sb Y Ni Sb Y Ni Sb Y Ni Sb Y Ni Sb Y Ni Sb Y Ni Sb Y Ni Sb Y Ni Sb Y Ni Sb Y Ni Sb Y Ni Sb Y Ni Sb Y Ni Sb Y Ni Sb Y Ni Sb Y Ni Sb Co Co Co Co Co Co Co Co Co Co Co Co Co Co Co Co Co Co Co Co Co Co Co Co Co Co Co Co Co Co Co Co Co Co Co Co Co Co Co Co Co Co Co Co Co Co Co Co Co Co Co Co Co Co Co Co Co Co Co Co Co Co Co Co Co Co Co Co Co Co", "substrate_atoms": 60, "positions_from_the_learned_potential_A": [[2.23, 3.2, 7.21], [-0.0, 1.51, 7.4], [-2.23, 6.38, 7.15], [0.0, 12.62, 9.46], [2.23, 4.71, 9.46], [-0.0, 3.17, 9.44], [2.23, 3.16, 11.69], [0.0, 1.58, 11.69], [-2.23, 6.31, 11.69], [0.0, 0.0, 13.92], [2.23, 4.73, 13.92], [0.0, 3.16, 13.92], [-2.23, 9.47, 16.15], [0.0, 1.58, 16.15], [-2.23, 6.31, 16.15], [0.0, 0.0, 18.38], [2.23, 4.73, 18.38], [0.0, 3.16, 18.38], [2.23, 3.16, 20.62], [0.0, 1.58, 20.62], [-2.23, 6.31, 20.62], [-4.46, 6.31, 22.83], [2.23, 4.73, 22.83], [-0.0, 3.17, 22.83], [2.21, 3.13, 25.07], [-0.01, 1.58, 24.99], [-2.22, 6.31, 25.06], [-0.04, 0.14, 27.29], [2.22, 4.55, 27.36], [-0.02, 3.19, 27.44], [-2.23, 3.2, 7.21], [-0.0, 7.82, 7.4], [2.23, 6.38, 7.15], [0.0, 6.31, 9.46], [-2.23, 4.71, 9.46], [-0.0, 9.48, 9.44], [-2.23, 3.16, 11.69], [0.0, 7.89, 11.69], [2.23, 6.31, 11.69], [0.0, 6.31, 13.92], [-2.23, 4.73, 13.92], [0.0, 9.47, 13.92], [-2.23, 3.16, 16.15], [-0.0, 7.89, 16.15], [2.23, 6.31, 16.15], [0.0, 6.31, 18.38], [-2.23, 4.73, 18.38], [0.0, 9.47, 18.38], [-2.23, 3.16, 20.62], [-0.0, 7.89, 20.62], [2.23, 6.31, 20.62], [-0.0, 6.32, 22.84], [-2.23, 4.74, 22.84], [0.0, 9.47, 22.85], [-2.2, 3.16, 25.08], [0.02, 7.9, 25.06], [2.23, 6.29, 25.04], [0.08, 6.29, 27.29], [-2.37, 4.83, 27.24], [0.03, 9.54, 27.23], [-2.05, 4.42, 40.85], [0.02, 3.16, 40.53], [1.42, 4.42, 38.97], [-0.97, 4.42, 38.66], [0.43, 3.16, 37.09], [-1.96, 3.16, 36.78], [-0.56, 4.42, 35.22], [-2.95, 4.42, 34.9], [-1.54, 3.16, 33.34], [0.52, 4.42, 33.03], [-2.53, 4.42, 31.46], [-0.47, 3.16, 31.15], [0.94, 4.42, 29.59], [-1.46, 4.42, 29.27], [-2.05, 6.94, 40.85], [0.02, 5.68, 40.53], [1.42, 6.94, 38.97], [-0.97, 6.94, 38.66], [0.43, 5.68, 37.09], [-1.96, 5.68, 36.78], [-0.56, 6.94, 35.22], [-2.95, 6.94, 34.9], [-1.54, 5.68, 33.34], [0.52, 6.94, 33.03], [-2.53, 6.94, 31.46], [-0.47, 5.68, 31.15], [0.94, 6.94, 29.59], [-1.46, 6.94, 29.27], [-2.05, 9.47, 40.85], [0.02, 8.21, 40.53], [1.42, 9.47, 38.97], [-0.97, 9.47, 38.66], [0.43, 8.21, 37.09], [-1.96, 8.21, 36.78], [-0.56, 9.47, 35.22], [1.51, 3.16, 34.9], [-1.54, 8.21, 33.34], [0.52, 9.47, 33.03], [1.93, 3.16, 31.46], [-0.47, 8.21, 31.15], [0.94, 9.47, 29.59], [-1.46, 9.47, 29.27], [2.41, 5.68, 40.85], [0.02, 10.73, 40.53], [-3.04, 5.68, 38.97], [3.49, 5.68, 38.66], [0.43, 10.73, 37.09], [2.5, 4.42, 36.78], [3.91, 5.68, 35.22], [1.51, 5.68, 34.9], [2.92, 4.42, 33.34], [-3.94, 5.68, 33.03], [1.93, 5.68, 31.46], [-0.47, 10.73, 31.15], [-3.52, 5.68, 29.59], [3.01, 5.68, 29.27], [2.41, 8.21, 40.85], [0.02, 0.63, 40.53], [-3.04, 8.21, 38.97], [-0.97, 1.9, 38.66], [0.43, 0.63, 37.09], [2.5, 6.94, 36.78], [-0.56, 1.9, 35.22], [1.51, 8.21, 34.9], [2.92, 6.94, 33.34], [0.52, 1.9, 33.03], [1.93, 8.21, 31.46], [4.0, 6.94, 31.15], [0.94, 1.9, 29.59], [3.01, 8.21, 29.27]], "relaxed_positions_A": [[2.23, 3.2, 7.21], [-0.0, 1.51, 7.4], [-2.23, 6.38, 7.15], [0.0, 12.62, 9.46], [2.23, 4.71, 9.46], [-0.0, 3.17, 9.44], [2.23, 3.16, 11.69], [0.0, 1.58, 11.69], [-2.23, 6.31, 11.69], [0.0, 0.0, 13.92], [2.23, 4.73, 13.92], [0.0, 3.16, 13.92], [-2.23, 9.47, 16.15], [0.0, 1.58, 16.15], [-2.23, 6.31, 16.15], [0.0, 0.0, 18.38], [2.23, 4.73, 18.38], [0.0, 3.16, 18.38], [2.23, 3.16, 20.62], [0.0, 1.58, 20.62], [-2.23, 6.31, 20.62], [-4.45, 6.3, 22.82], [2.24, 4.74, 22.82], [0.01, 3.15, 22.81], [2.22, 3.14, 25.03], [0.01, 1.58, 24.97], [-2.2, 6.31, 25.06], [0.02, 0.11, 27.24], [2.28, 4.62, 27.34], [0.02, 3.2, 27.31], [-2.23, 3.2, 7.21], [-0.0, 7.82, 7.4], [2.23, 6.38, 7.15], [0.0, 6.31, 9.46], [-2.23, 4.71, 9.46], [-0.0, 9.48, 9.44], [-2.23, 3.16, 11.69], [0.0, 7.89, 11.69], [2.23, 6.31, 11.69], [0.0, 6.31, 13.92], [-2.23, 4.73, 13.92], [0.0, 9.47, 13.92], [-2.23, 3.16, 16.15], [0.0, 7.89, 16.15], [2.23, 6.31, 16.15], [0.0, 6.31, 18.38], [-2.23, 4.73, 18.38], [0.0, 9.47, 18.38], [-2.23, 3.16, 20.62], [0.0, 7.89, 20.62], [2.23, 6.31, 20.62], [0.01, 6.31, 22.82], [-2.22, 4.74, 22.83], [0.01, 9.46, 22.83], [-2.18, 3.17, 25.05], [0.03, 7.9, 25.01], [2.25, 6.3, 25.03], [0.11, 6.35, 27.27], [-2.31, 4.8, 27.35], [0.02, 9.56, 27.11], [-2.09, 4.42, 40.9], [-0.02, 3.16, 40.58], [1.39, 4.42, 39.02], [-1.01, 4.42, 38.71], [0.4, 3.16, 37.14], [-2.0, 3.16, 36.83], [-0.59, 4.42, 35.27], [-2.99, 4.42, 34.95], [-1.56, 3.16, 33.42], [0.49, 4.42, 33.07], [-2.52, 4.41, 31.55], [-0.48, 3.14, 31.24], [0.98, 4.46, 29.59], [-1.38, 4.33, 29.4], [-2.09, 6.95, 40.9], [-0.02, 5.68, 40.58], [1.39, 6.95, 39.02], [-1.01, 6.95, 38.71], [0.4, 5.68, 37.14], [-2.0, 5.68, 36.83], [-0.59, 6.95, 35.27], [-2.99, 6.95, 34.95], [-1.56, 5.69, 33.41], [0.5, 6.96, 33.05], [-2.55, 6.96, 31.53], [-0.49, 5.68, 31.19], [0.94, 7.0, 29.81], [-1.61, 6.88, 29.37], [-2.09, 9.47, 40.9], [-0.02, 8.21, 40.58], [1.39, 9.47, 39.02], [-1.01, 9.47, 38.71], [0.4, 8.21, 37.14], [-2.0, 8.21, 36.83], [-0.59, 9.47, 35.27], [1.48, 3.16, 34.95], [-1.57, 8.21, 33.4], [0.49, 9.47, 33.06], [1.91, 3.16, 31.46], [-0.53, 8.23, 31.17], [0.94, 9.48, 29.54], [-1.51, 9.37, 29.23], [2.38, 5.68, 40.9], [-0.02, 10.73, 40.58], [-3.08, 5.68, 39.02], [3.45, 5.68, 38.71], [0.4, 10.73, 37.14], [2.47, 4.42, 36.83], [3.87, 5.68, 35.27], [1.48, 5.68, 34.95], [2.91, 4.41, 33.4], [-3.97, 5.67, 33.06], [1.93, 5.66, 31.56], [-0.49, 10.7, 31.16], [-3.49, 5.58, 29.71], [2.92, 5.78, 29.41], [2.38, 8.21, 40.9], [-0.02, 0.63, 40.58], [-3.08, 8.21, 39.02], [-1.01, 1.9, 38.71], [0.4, 0.63, 37.14], [2.47, 6.95, 36.83], [-0.59, 1.9, 35.27], [1.48, 8.21, 34.95], [2.9, 6.95, 33.41], [0.5, 1.89, 33.07], [1.95, 8.24, 31.53], [3.98, 6.96, 31.19], [0.87, 1.91, 29.61], [2.97, 8.17, 29.28]], "largest_force_eV_per_A": 0.057}, "run_times": ["structure search with the learned potential PET-MAD and D3 (130 atoms): 160 s on 16 vCPUs (AMD EPYC).", "r²SCAN+rVV10 potentials and edges of a bulk crystal in our DFT code (3 atoms): 7 s on 16 vCPUs (Intel Xeon).", "HSE06 band edges of a bulk crystal in our DFT code (3 atoms): 7 s on 16 vCPUs (AMD EPYC).", "r²SCAN+rVV10 relaxation of a slab in our DFT code, 3 runs (60 to 130 atoms): 88 to 2,376 s each on 16 vCPUs (Intel Xeon).", "r²SCAN+rVV10 single point of a slab in our DFT code (130 atoms): 1,035 s on 60 vCPUs (Intel Xeon).", "r²SCAN+rVV10 single point of a slab in our DFT code, 2 runs (60 to 70 atoms): 235 to 281 s each on 16 vCPUs (Intel Xeon)."]}